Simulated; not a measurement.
{"material": "amorphous Al₅₆Y₂₅Sc₁₀Si₉ oxide", "family": "silicate, aluminate and oxynitride glasses", "design": {"Al": 56, "Mg": 0, "Sr": 0, "La": 0, "Y": 25, "Sc": 10, "Ta": 0, "Ti": 0, "nitrogen": 0}, "nominal_atomic_percent": {"Al": 22.0, "Y": 9.82, "Sc": 3.93, "Si": 3.54, "O": 60.71}, "method": "One small cell of this glass, which a learned potential quenched from the melt. r²SCAN in the DFT code relaxed the atoms without spin, in a cell whose volume the potential had set, and HSE06 was run on the result. A gap lies between a cell's highest filled and lowest empty levels at Γ, so tail and defect states count. The formation energy is from the elements' crystals and O₂ and N₂ molecules, with no correction. The quench is many orders of magnitude faster than any real melt's, and the glass has no hydrogen or pores, so a deposited film may be denser or lighter. This composition may crystallise or unmix when it is really melted.", "check_against_measurements": "None of these values has been checked against measurements.", "atoms_in_the_cell": {"Al": 17, "O": 48, "Sc": 3, "Si": 3, "Y": 8}, "shows_crystalline_order": false, "formation_energy_ev_per_atom": -3.338, "r2scan_gap_ev": 4.456, "hse06_gap_ev": 5.509, "relaxation": {"converged": true, "steps": 7, "energy_change_ev": -0.086, "largest_force_left_ev_per_angstrom": 0.043}, "structure_from_the_learned_potential": {"cubic_cell_side_angstrom": 9.967, "positions_angstrom": {"Al": [[5.368, 4.098, 5.51], [7.074, 6.638, 6.139], [3.246, 9.018, 4.75], [1.279, 6.489, 8.901], [3.619, 6.98, 7.077], [3.277, 0.375, 1.0], [0.638, 3.427, 9.927], [6.546, 5.596, 1.618], [2.992, 1.843, 5.205], [5.385, 2.898, 0.983], [2.078, 7.657, 2.678], [9.517, 5.239, 6.219], [2.564, 9.51, 7.642], [9.91, 0.686, 8.449], [7.251, 3.216, 3.174], [2.447, 4.903, 4.86], [5.602, 5.005, 8.549]], "O": [[2.242, 5.663, 3.275], [8.218, 0.079, 8.674], [8.975, 2.726, 3.356], [0.613, 1.604, 9.845], [1.596, 8.495, 4.413], [9.576, 1.926, 7.302], [6.575, 1.951, 2.125], [4.734, 9.359, 1.38], [2.923, 1.257, 6.902], [7.216, 8.426, 6.594], [0.723, 4.458, 5.098], [7.212, 5.805, 7.688], [0.275, 7.206, 2.461], [2.81, 7.042, 1.065], [6.415, 8.961, 3.252], [6.715, 4.963, 9.942], [7.97, 6.93, 1.092], [5.238, 4.321, 2.066], [3.633, 3.535, 5.077], [5.998, 8.926, 9.041], [4.415, 3.958, 9.529], [2.026, 9.609, 1.972], [3.662, 8.637, 6.421], [8.718, 6.593, 5.344], [1.435, 1.735, 4.399], [3.331, 9.922, 9.218], [3.867, 7.967, 3.476], [9.037, 3.94, 9.383], [6.249, 0.854, 7.065], [4.744, 6.508, 8.323], [0.066, 6.061, 7.667], [2.778, 5.882, 6.174], [2.506, 7.626, 8.356], [0.799, 9.461, 7.455], [0.06, 7.418, 9.812], [4.066, 0.603, 4.524], [7.699, 4.873, 2.741], [6.329, 2.885, 4.648], [9.021, 9.432, 1.486], [1.661, 4.858, 9.513], [3.778, 2.03, 1.047], [8.685, 0.466, 4.923], [8.438, 3.87, 6.155], [5.73, 5.814, 5.389], [5.566, 3.679, 7.259], [5.44, 6.987, 1.595], [6.235, 1.964, 9.594], [1.038, 3.528, 1.7]], "Sc": [[8.453, 5.866, 9.223], [9.629, 2.32, 5.318], [4.21, 7.868, 9.771]], "Si": [[6.887, 9.495, 7.814], [9.322, 7.838, 1.269], [5.165, 8.258, 2.553]], "Y": [[0.498, 1.254, 2.334], [9.701, 8.661, 5.573], [6.961, 0.166, 0.848], [9.888, 4.933, 3.033], [7.695, 2.845, 7.952], [3.1, 4.799, 1.324], [6.419, 0.638, 4.762], [4.374, 2.026, 8.39]]}}, "structure_relaxed_by_dft": {"cubic_cell_side_angstrom": 9.967, "positions_angstrom": {"Al": [[5.365, 4.096, 5.514], [7.075, 6.612, 6.123], [3.228, 9.038, 4.74], [1.272, 6.472, 8.889], [3.594, 6.994, 7.077], [3.295, 0.363, 1.008], [0.64, 3.445, 9.92], [6.567, 5.603, 1.619], [2.987, 1.851, 5.203], [5.421, 2.867, 1.0], [2.068, 7.627, 2.69], [9.524, 5.24, 6.209], [2.563, 9.535, 7.637], [9.895, 0.694, 8.438], [7.242, 3.229, 3.171], [2.447, 4.912, 4.869], [5.59, 5.02, 8.553]], "O": [[2.248, 5.668, 3.279], [8.227, 0.025, 8.662], [8.974, 2.732, 3.375], [0.581, 1.619, 9.84], [1.581, 8.491, 4.413], [9.555, 1.957, 7.32], [6.605, 1.909, 2.149], [4.743, 9.325, 1.375], [2.915, 1.277, 6.908], [7.203, 8.399, 6.592], [0.732, 4.438, 5.099], [7.201, 5.76, 7.666], [0.273, 7.193, 2.453], [2.796, 7.043, 1.06], [6.404, 8.926, 3.27], [6.722, 5.004, 9.931], [7.942, 6.981, 1.09], [5.3, 4.276, 2.084], [3.628, 3.547, 5.068], [5.982, 8.939, 9.019], [4.44, 3.975, 9.551], [2.034, 9.638, 1.982], [3.642, 8.646, 6.416], [8.714, 6.583, 5.336], [1.426, 1.739, 4.404], [3.331, 9.911, 9.221], [3.852, 7.966, 3.483], [9.043, 4.002, 9.419], [6.268, 0.845, 7.039], [4.725, 6.522, 8.32], [0.053, 6.064, 7.66], [2.747, 5.885, 6.195], [2.495, 7.635, 8.361], [0.799, 9.483, 7.445], [0.049, 7.38, 9.822], [4.061, 0.612, 4.519], [7.724, 4.877, 2.732], [6.323, 2.883, 4.647], [9.037, 9.434, 1.484], [1.695, 4.85, 9.508], [3.817, 2.005, 0.998], [8.678, 0.455, 4.954], [8.442, 3.879, 6.125], [5.721, 5.812, 5.372], [5.541, 3.688, 7.261], [5.405, 6.945, 1.623], [6.276, 1.968, 9.604], [1.079, 3.51, 1.695]], "Sc": [[8.431, 5.935, 9.21], [9.625, 2.322, 5.332], [4.171, 7.878, 9.759]], "Si": [[6.885, 9.487, 7.793], [9.321, 7.835, 1.273], [5.156, 8.232, 2.562]], "Y": [[0.514, 1.269, 2.334], [9.692, 8.639, 5.598], [6.965, 0.131, 0.818], [9.909, 4.896, 3.037], [7.721, 2.937, 7.965], [3.135, 4.794, 1.328], [6.426, 0.643, 4.745], [4.378, 2.044, 8.423]]}}, "run_times": ["a learned potential's quench at 7 K/ps in LAMMPS, 4 melts to a run, 4 runs (397 to 402 atoms): 3,207 to 5,267 s each on 4 vCPUs (AMD EPYC, Intel Xeon).", "a learned potential's quench of 6 small cells in LAMMPS (79 atoms): 273 s on 4 vCPUs (AMD EPYC).", "r²SCAN relaxation, 6 runs (79 to 81 atoms): 21 to 65 s each on 16 vCPUs (AMD EPYC, Intel Xeon).", "r²SCAN single point, 6 runs (79 to 81 atoms): 6 to 13 s each on 16 vCPUs (AMD EPYC).", "HSE06 single point, 6 runs (79 to 81 atoms): 13 to 37 s each on 16 vCPUs (AMD EPYC, Intel Xeon)."]}